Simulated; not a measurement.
{"formula": "Fe5Al", "space_group": "C2/m", "property": "magnetic ground state among collinear orders", "method": {"name": "r²SCAN", "program": "dft", "known_error": "On metals of V to Ni other than oxides and halides in our tests, it told rightly whether a magnet has a net moment or is an antiferromagnet in 82 of 96, made strong magnets' net moments 14% too large on average, and gave moments to 13 of 22 that have no magnetic order. Its competing phases and elements may have used one too. Put on one zero, their energies agreed within 0.13 meV per atom in nine of ten, but about one magnetic run in fifty ended in another state."}, "notes": ["The moments are spins alone, and a site's is that within a sphere whose radius is about 0.4 of its atom's shortest bond.", "A label such as Fe1 counts that element's sites, in the structure's order.", "Moments that are too large can reverse the polarisation's sign, as they do in iron.", "In our tests r²SCAN made most magnetic metals' net moments too large, a few by over half. A weak moment can be several times too large, and even a large one may not be real."], "caution": "Some of these results are doubtful; see the notes after them.", "structure": {"cell": {"a": 8.645, "b": 4.07, "c": 5.021, "beta": 125.86}, "sites": [["Fe", "2a", 0, 0, 0], ["Fe", "4i", 0.3275, 0, 0.1506], ["Fe", "4i", 0.3398, 0, 0.6619], ["Al", "2c", 0, 0, 0.5]], "relaxed_in": "r²SCAN", "starting_structure": "a guess, made by putting other elements into another crystal's structure, and relaxing or resizing it with learned potentials"}, "values": {"magnetic_order": "ferromagnetic", "kind_of_order_is_decided_in_this_method": true, "net_moment_μB_per_formula_unit": 12.37, "magnetisation_T": 2.01, "site_moments_μB": {"Fe1": 2.72, "Fe2": 2.57, "Fe3": 2.67, "Al": -0.14}, "spin_polarisation_at_fermi_level_percent": -20, "list_of_orders": [{"order": "parallel spins", "energy_meV_per_magnetic_atom": 0}, {"order": "spins opposed in none of the Fe2–Fe2 pairs at 2.42 Å, none of the Fe2–Fe3 pairs at 2.45 Å, none of the Fe1–Fe2 pairs at 2.47 Å and all of the Fe3–Fe3 pairs at 2.50 Å", "energy_meV_per_magnetic_atom": 143}, {"order": "spins opposed in none of the Fe2–Fe2 pairs at 2.42 Å, half of the Fe2–Fe3 pairs at 2.45 Å, half of the Fe1–Fe2 pairs at 2.47 Å and none of the Fe3–Fe3 pairs at 2.50 Å", "energy_meV_per_magnetic_atom": 159}, {"order": "spins opposed in all of the Fe2–Fe2 pairs at 2.42 Å, none of the Fe2–Fe3 pairs at 2.45 Å, all of the Fe1–Fe2 pairs at 2.47 Å and none of the Fe3–Fe3 pairs at 2.50 Å", "energy_meV_per_magnetic_atom": 260}]}, "ground_state": {"method": "r²SCAN", "program": "dft", "energy_above_hull_meV_per_atom": 0}, "notes_on_the_results": {"notes": ["By their coarse meshes of k-points, the list's energies can be several meV off.", "The polarisation is averaged over about 0.1 eV, and is negative since it favours the minority spin.", "An estimate puts this formula's other structure higher. It rests on a stored DFT result in the DFT code's r²SCAN+rVV10, shifted by a fit to the scale of the DFT code's r²SCAN. Only the shift depends on a structure that a learned potential relaxed.", "This is the lowest state found from 27 collinear starts. The list's distances and energies, per Fe, are from rougher runs with fewer k-points, on the structure relaxed from parallel spins. With the two compared states relaxed and with the full k-points, the best other state lies 129 meV per Fe higher. The list leaves out further states, from +213 up."]}}